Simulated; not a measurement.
{"title": "A radical breaks one of a surface atom's bonds (the etchant: F; the surface: 4H-SiC(000-1), with one F on each top C atom; the site: 1; the bond: to *Si (a back bond); the atom's end groups: F₂; the atom's bonds to the solid: 2; the atom that the radical attacks: the reacting one; the earlier steps: 1 × F₂)", "sort": "a radical breaks one of a surface atom's bonds", "series": [{"series": "A radical breaks one of a surface atom's bonds (the surface: 4H-SiC(000-1), with one F on each top C atom; the site: 1; the bond: to *Si (a back bond); the atom's end groups: F₂; the atom's bonds to the solid: 2; the atom that the radical attacks: the reacting one; the earlier steps: 1 × F₂)", "what_changes": "the etchant", "here": "F"}, {"series": "A radical breaks one of a surface atom's bonds (the etchant: F; the atom's end groups: F₂; the atom's bonds to the solid: 2; the atom that the radical attacks: the reacting one; the earlier steps: 1 × F₂; the kind of bond: one to the solid)", "what_changes": "the surface and its site, and where an atom has unlike bonds the one that breaks", "here": "4H-SiC(000-1), with one F on each top C atom; site 1; (*Si)₂CF₂; bond to *Si (a back bond)"}, {"series": "A radical breaks one of a surface atom's bonds (the etchant: F; the surface: 4H-SiC(000-1), with one F on each top C atom; the site: 1; the atom's end groups at first: F; the atom that the radical attacks: the reacting one; the kind of bond: one to the solid; the earlier steps' gas: F₂)", "what_changes": "the number of earlier steps on that atom", "here": "1, (*Si)₂CF₂, bond to *Si (a back bond)"}], "method": "The structures were to be converged with r²SCAN+rVV10 on a slab, in VASP 6.6.1, after any search for them with a learned potential.", "no_result": "An earlier step's product didn't relax, or didn't hold together, in DFT. ", "run_times": ["r²SCAN+rVV10 relaxation in VASP, with the learned potential PET-MAD choosing the steps (120 atoms): 377 s on 16 vCPUs (AMD EPYC).", "r²SCAN+rVV10 single point in VASP, after a rough start in RPBE, 3 runs (120 to 122 atoms): 210 to 1,023 s each on 32 vCPUs (AMD EPYC).", "search for the lowest product with the learned potential PET-MAD and D3(BJ) (122 atoms): 343 s on 16 vCPUs (AMD EPYC).", "r²SCAN+rVV10 relaxation in VASP, with the learned potential PET-MAD choosing the steps, 2 runs (120 to 122 atoms): 251 to 548 s each on 32 vCPUs (AMD EPYC).", "r²SCAN+rVV10 relaxation of a molecule in VASP, with the learned potential PET-MAD choosing the steps (2 atoms): 123 s on 8 vCPUs (AMD EPYC).", "r²SCAN+rVV10 single point of a molecule in VASP, after a rough start in RPBE (2 atoms): 95 s on 8 vCPUs (AMD EPYC)."]}